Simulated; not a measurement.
{"formula": "HfMnNi6", "space_group": "P4/mmm", "property": "plasma frequency and Fermi velocity", "method": {"name": "r²SCAN", "program": "The DFT code and BoltzTraP2 26.3.1", "known_error": "In our tests on 28 metals, its plasma frequencies missed the measured ones by 13% in the median and were mostly too high, most of all in the magnets Fe and FeSn, at 1.7 and 2.6 times the measured."}, "notes": ["BoltzTraP2 interpolated the bands from 196 irreducible k-points. The sums over the Fermi surface are at 300 K, without spin–orbit coupling. The plasma frequency is Drude's, unscreened. All electrons are taken to have one mean free path λ, which isn't calculated. Correlations that make electrons heavier are left out.", "These are the figures of the magnetic order that is given, and can change much with that order.", "The remaining notes are on the crystal's structure and ground state.", "r²SCAN can give a metal moments that are too large, or that the real one lacks, and can choose the wrong order."], "values": {"plasma_frequency_eV": 3.53, "rms_fermi_velocity_1e5_m_per_s": 3.35, "resistivity_times_mean_free_path_1e-16_ohm_m2": 16.9, "lowest_plasma_frequency_eV": 2.34, "highest_plasma_frequency_eV": 3.99, "resistivity_times_mean_free_path_along_best_axis_1e-16_ohm_m2": 13.9, "resistivity_times_mean_free_path_along_worst_axis_1e-16_ohm_m2": 29.2, "spin_polarisation_of_current_percent": 33}, "structure": {"cell": {"a": 3.638, "c": 7.227}, "sites": [["Hf", "1a", 0, 0, 0], ["Mn", "1b", 0, 0, 0.5], ["Ni", "1c", 0.5, 0.5, 0], ["Ni", "1d", 0.5, 0.5, 0.5], ["Ni", "4i", 0, 0.5, 0.2604]], "relaxed_in": "r²SCAN", "starting_structure": "a guess, made by putting other elements into a known structure and scaling its cell"}, "ground_state": {"method": "r²SCAN", "program": "dft", "energy_above_hull_meV_per_atom": 42, "magnetic_order": "ferromagnetic"}, "notes_on_the_results": {"notes": ["The plasma frequency is 3.99 eV in the ab plane and 2.34 along c, with a root mean square of 3.53.", "The resistivity times λ is 13.9 × 10⁻¹⁶ Ω m² in the ab plane and 29.2 along c, with a harmonic mean of 16.9.", "The mean plasma frequency is 2.87 eV for the majority spin and 2.05 eV for the minority spin, which add in squares. In these sums the two spins have 0.12 and 0.38 states per eV and atom, with root-mean-square velocities of 5.50 and 2.24 × 10⁵ m/s. With one relaxation time, the current's spin polarisation is 33%, in favour of the majority spin."]}, "run_times": {"this_property": ["r²SCAN single point with band energies, 3 runs (8 atoms, 968 k-points, spin-polarised): from 8 s (bands at 90 k-points) to 33 s (bands at 320 k-points) on 16 vCPUs, summing to 71 s.", "BoltzTraP2, band interpolation and Boltzmann transport, 2 runs (8 atoms): 10 s (14 bands, 90 irreducible k-points) and 12 s (16 bands, 196 irreducible k-points) on 4 vCPUs (AMD EPYC).", "Together these used 20 vCPU-minutes."]}}